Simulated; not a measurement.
{"material": "Pnma Cd₂GeAs₄(001) on Fm-3m BaS(100)", "family": "junctions of semiconductors and insulators", "design": {"substrate": "BaS", "film": "Cd2GeAs4", "fit": 1}, "method": "One abrupt interface between two stoichiometric slabs in vacuum, at 0 K, with the film strained to the substrate. Indices are on the axes of each space group's standard setting. Each crystal was relaxed beforehand in r²SCAN+rVV10 in VASP. The learned potential PET-MAD ranked its faces and endings, and with D3 chose the arrangement, and but for magnetic metals and some other magnets set the film's thinning and inner displacements and each slab's far face, which DFT holds as they are. r²SCAN+rVV10 in our DFT code (PAW, 480 eV, dipole correction) relaxed up to 6 Å on each side of the interface, and the same atoms of each slab alone, for up to three pairs of endings. The values are those of the pair with the highest work of separation less the cost of its two cuts, which is the potential's less what the bare slabs gain in DFT. Band edges are those of the unstrained bulk crystals in HSE06, plus any spin–orbit shift, lined up by the atoms' potentials in each slab's middle, and followed to the interface along any field there. The spin–orbit shifts of BaS and Cd₂GeAs₄ are from r²SCAN in VASP.", "check_against_measurements": {"summary": "The valence offsets were compared with published measurements on 103 pairs, whatever face was measured, and the conduction offsets on 40, many of them derived from measured gaps. They were 0.91 and 0.93 eV off (root mean square). Half of the valence offsets were within 0.38 eV, but 19 missed by over 1 eV, and the worst by 3.9 eV. Sorted afterwards, those with a face that is said to be made neutral by a partly filled plane, or with a warning of a field, did no better than predicting no change, and those with a gap of over 6 eV were about 1.2 eV off. The work and the dipole are unchecked. About a fifth of the library was added after this comparison: most of its magnets, ordered alloys and semimetals, every crystal of over 24 atoms, and those with Pr, Nd or a noble gas.", "properties": {"valence offset": {"bar": "missed, with a mean error in a change of 0.92 eV, against a bar of 0.35 and 1.76 for predicting no change", "least_change_taken_as_resolved": "0.95 eV"}, "conduction offset": {"bar": "missed, with a mean error in a change of 0.70 eV, against a bar of 0.35 and 1.42 for predicting no change", "least_change_taken_as_resolved": "0.95 eV"}}}, "known_limit": "Our DFT code often warns that a k-mesh, which is shifted off Γ, lacks the crystal's symmetry. For 107 bulk crystals with that warning, the HSE06 gaps were within 0.1 eV of VASP's. Its effect on the slabs is untested.", "warnings": ["Only those faces of Cd₂GeAs₄ that have small cells were tried, so it may have one of lower energy.", "Nothing tests how far the two crystals would react in time, or whether this interface could be grown. Other faces, endings or oxygen contents can give very different values."], "caution": "Some of these results are doubtful; see the notes after them.", "substrate": {"formula": "BaS", "space_group": "Fm-3m", "lattice_lengths_A": [6.388, 6.388, 6.388], "face": "(100)", "cells_in_the_ending": 1, "outer_planes_before_relaxing": "BaS, BaS at 3.2 Å", "on_the_relaxed_bare_face": "each element's outermost atom lies at a depth of 0.0 Å for Ba and 0.0 Å for S", "hse06_gap_eV": 3.07, "r2scan_rvv10_gap_without_spin_orbit_coupling_eV": 2.5, "spin_orbit_coupling_included": true, "bare_ionisation_energy_eV": 4.93, "bare_electron_affinity_eV": 1.86}, "film": {"formula": "Cd2GeAs4", "space_group": "Pnma", "lattice_lengths_A": [7.23, 7.416, 12.73], "face": "(001)", "cells_in_the_ending": 1, "outer_planes_before_relaxing": "As₂, Cd₂ at 0.6 Å, GeAs at 1.2 Å, As at 1.7 Å", "on_the_relaxed_bare_face": "each element's outermost atom lies at a depth of 0.0 Å for As, 1.1 Å for Cd and 1.4 Å for Ge", "note": "The lattice lengths are the unstrained crystal's, and the bare levels the strained film's.", "hse06_gap_eV": 0.73, "r2scan_rvv10_gap_without_spin_orbit_coupling_eV": 0.57, "spin_orbit_coupling_included": true, "bare_ionisation_energy_eV": 4.75, "bare_electron_affinity_eV": 4.02}, "fit": "2 cells of Cd₂GeAs₄(001) on 5 of BaS(100), with [1-10] along [01-3], in 102.0 Å² and 172 atoms; the film is strained by −1.2% and −3.7% in the plane and +2.4% along its normal", "values": {"valence_offset_eV": 1.31, "conduction_offset_eV": -1.02, "work_of_separation_J_per_m2": 0.39, "shortest_distance_across_A": 2.59, "interface_dipole_eV": 1.14, "alignment": "straddling (type I), with the lower conduction edge in Cd₂GeAs₄ and the higher valence edge in Cd₂GeAs₄"}, "standard_errors": {}, "definitions": {"valence_offset_eV": "The film's valence edge less the substrate's.", "conduction_offset_eV": "The film's conduction edge less the substrate's.", "work_of_separation_J_per_m2": "The energy to part the interface into two relaxed slabs, with the film still strained.", "shortest_distance_across_A": "The shortest distance between an atom of the substrate and one of the film.", "interface_dipole_eV": "How far joining raises the film's levels against the substrate's, from where a common vacuum level puts them."}, "search": ["the learned potential PET-MAD, with D3's dispersion, relaxed 32 placings, and has a work of separation of 0.41 J/m² for this one", "BaS ends, before relaxing and in one cell of its face, in BaS, BaS at 3.2 Å", "Cd₂GeAs₄ ends, before relaxing and in one cell of its face, in As₂, Cd₂ at 0.6 Å, GeAs at 1.2 Å, As at 1.7 Å"], "other_endings": [], "bonding": "shortest distance across 2.59 Å (Cd–S, the film's atom first); contacts within 1.17 times their covalent radii and 0.7 Å of both atoms' shortest: Cd–S 1.0 per nm² at 2.59 Å, As–Ba 5.9 per nm² at 3.29–3.71 Å, Cd–Ba 2.0 per nm² at 3.97–4.14 Å", "structure": {"cell_A": [[4.517, 9.034, 0.0], [-9.034, 4.517, 0.0], [0.0, 0.0, 57.6]], "symbols": "Ba S Ba S Ba S Ba S Ba S Ba S Ba S Ba S Ba S Ba S Ba S Ba S Ba S Ba S Ba S Ba S Ba S Ba S Ba S Ba S Ba S Ba S Ba S Ba S Ba S Ba S Ba S Ba S Ba S Ba S As As Cd Cd Ge As As As As Ge Cd Cd As As As As Cd Cd Ge As As As As Ge Cd Cd As As As As Cd Cd Ge As As As As Ge Cd Cd As As As As Cd Cd Ge As As As As Ge Cd Cd As As As As Cd Cd Ge As As As As Ge Cd Cd As As As As Cd Cd Ge As As As As Ge Cd Cd As As As As Cd Cd Ge As As As As Ge Cd Cd As As As As Cd Cd Ge As As As As Ge Cd Cd As As", "substrate_atoms": 60, "positions_from_the_learned_potential_A": [[-2.26, 6.78, 7.22], [-4.51, 4.52, 7.22], [-4.51, 4.52, 10.36], [-2.26, 6.78, 10.35], [-2.26, 6.78, 13.56], [-4.52, 4.52, 13.56], [-4.52, 4.52, 16.76], [-2.26, 6.78, 16.76], [-2.25, 6.79, 19.92], [-4.5, 4.49, 19.98], [-4.62, 4.59, 23.18], [-2.26, 6.81, 22.92], [-2.26, 11.29, 7.22], [-4.51, 9.04, 7.22], [-4.51, 9.04, 10.36], [-2.26, 11.3, 10.35], [-2.26, 11.29, 13.56], [-4.52, 9.03, 13.56], [-4.52, 9.03, 16.76], [-2.26, 11.29, 16.76], [-2.25, 11.27, 19.99], [-4.52, 9.04, 19.94], [-4.52, 9.01, 23.12], [-2.21, 11.18, 23.07], [-6.77, 6.78, 7.22], [-9.03, 4.52, 7.22], [-9.03, 4.52, 10.36], [-6.77, 6.78, 10.35], [-6.78, 6.78, 13.56], [0.0, 0.0, 13.56], [0.0, 0.0, 16.76], [-6.78, 6.78, 16.76], [-6.77, 6.77, 19.96], [-0.01, 0.02, 20.0], [-8.93, 4.48, 23.23], [-6.82, 6.86, 23.05], [2.26, 6.78, 7.22], [0.0, 4.52, 7.22], [0.0, 4.52, 10.36], [2.26, 6.78, 10.35], [2.26, 6.78, 13.56], [-0.0, 4.52, 13.56], [-0.0, 4.52, 16.76], [2.26, 6.78, 16.76], [2.27, 6.78, 19.95], [-0.03, 4.49, 19.94], [0.01, 4.6, 23.09], [2.29, 6.73, 22.98], [-2.26, 2.26, 7.22], [0.0, 9.04, 7.22], [0.0, 9.04, 10.36], [-2.26, 2.26, 10.35], [-2.26, 2.26, 13.56], [-0.0, 9.03, 13.56], [-0.0, 9.03, 16.76], [-2.26, 2.26, 16.76], [-2.26, 2.25, 19.99], [0.04, 9.06, 20.0], [-0.0, 8.92, 23.27], [-2.21, 2.27, 23.72], [-4.4, 8.78, 50.38], [-1.15, 9.87, 50.38], [-0.37, 7.64, 49.27], [-3.68, 6.53, 49.27], [-4.12, 2.07, 49.0], [-0.85, 3.55, 49.02], [-4.87, 4.32, 48.46], [-1.96, 6.9, 47.25], [-5.99, 7.67, 46.84], [-2.72, 9.15, 46.87], [-6.41, 3.98, 46.19], [-3.42, 4.96, 46.19], [-2.49, 2.56, 45.6], [-1.21, 10.53, 45.61], [-3.6, 5.93, 43.71], [-6.84, 4.9, 43.71], [1.44, 2.88, 43.13], [-4.5, 8.35, 43.14], [-1.54, 5.73, 42.46], [-4.86, 4.3, 42.44], [-0.84, 3.49, 41.91], [-6.02, 7.83, 40.91], [-2.0, 7.02, 40.39], [-5.32, 5.59, 40.37], [0.74, 3.92, 39.7], [-2.36, 2.96, 39.69], [-3.26, 5.39, 39.12], [-0.03, 6.42, 39.12], [-4.4, 8.78, 37.19], [-1.16, 9.8, 37.19], [-0.39, 7.31, 36.61], [-3.48, 6.35, 36.62], [-4.19, 2.2, 35.94], [-0.88, 3.62, 35.92], [-4.89, 4.44, 35.4], [-1.97, 6.87, 34.4], [-5.99, 7.69, 33.87], [-2.68, 9.11, 33.85], [-6.46, 4.01, 33.18], [-3.37, 4.97, 33.17], [-2.47, 2.54, 32.6], [-1.2, 10.55, 32.6], [-3.58, 5.92, 30.7], [-6.87, 4.98, 30.77], [1.33, 2.9, 30.08], [-4.58, 8.31, 30.15], [-1.59, 5.71, 29.36], [-4.9, 4.26, 29.55], [-0.93, 3.46, 28.78], [-5.98, 7.72, 27.87], [-2.0, 6.99, 27.28], [-5.26, 5.44, 27.43], [0.84, 4.27, 27.0], [-2.4, 2.86, 26.26], [-3.31, 5.37, 26.07], [-0.0, 6.54, 25.95], [-2.14, 2.0, 50.38], [1.11, 3.09, 50.38], [-7.14, 5.38, 49.27], [3.09, 8.79, 49.27], [-6.38, 8.84, 49.0], [-3.11, 10.33, 49.02], [1.91, 6.58, 48.46], [-8.74, 4.64, 47.25], [0.79, 9.93, 46.84], [-0.46, 2.38, 46.87], [0.37, 6.24, 46.19], [3.35, 7.22, 46.19], [-4.75, 9.34, 45.6], [1.05, 3.75, 45.61], [3.18, 8.18, 43.71], [-0.06, 7.16, 43.71], [-0.82, 9.66, 43.13], [-2.24, 1.58, 43.14], [-3.8, 12.5, 42.46], [1.92, 6.56, 42.44], [-3.1, 10.27, 41.91], [0.75, 10.09, 40.91], [-8.78, 4.76, 40.39], [1.46, 7.85, 40.37], [-1.52, 10.7, 39.7], [-4.62, 9.74, 39.69], [3.52, 7.65, 39.12], [-6.8, 4.16, 39.12], [-2.14, 2.0, 37.19], [1.1, 3.03, 37.19], [-7.16, 5.05, 36.61], [3.29, 8.61, 36.62], [-6.45, 8.97, 35.94], [-3.14, 10.4, 35.92], [1.89, 6.7, 35.4], [-8.74, 4.62, 34.4], [0.78, 9.95, 33.87], [-0.42, 2.33, 33.85], [0.31, 6.27, 33.18], [3.4, 7.23, 33.17], [-4.73, 9.31, 32.6], [1.06, 3.77, 32.6], [3.12, 8.24, 30.73], [-0.09, 7.09, 30.67], [-0.7, 9.6, 30.12], [-2.3, 1.63, 30.07], [-3.83, 12.56, 29.56], [1.94, 6.55, 29.46], [-3.08, 10.3, 29.18], [0.83, 10.05, 27.76], [-8.74, 4.72, 27.44], [1.51, 7.77, 27.35], [-1.54, 10.94, 27.07], [-4.74, 9.92, 27.16], [3.55, 7.66, 26.07], [-6.79, 4.19, 26.08]], "relaxed_positions_A": [[-2.26, 6.78, 7.22], [-4.51, 4.52, 7.22], [-4.51, 4.52, 10.36], [-2.26, 6.78, 10.35], [-2.26, 6.78, 13.56], [-4.52, 4.52, 13.56], [-4.52, 4.52, 16.76], [-2.26, 6.78, 16.76], [-2.25, 6.79, 19.91], [-4.5, 4.49, 19.98], [-4.6, 4.59, 23.14], [-2.27, 6.79, 22.92], [-2.26, 11.29, 7.22], [-4.51, 9.04, 7.22], [-4.51, 9.04, 10.36], [-2.26, 11.3, 10.35], [-2.26, 11.29, 13.56], [-4.52, 9.03, 13.56], [-4.52, 9.03, 16.76], [-2.26, 11.29, 16.76], [-2.25, 11.27, 19.98], [-4.52, 9.04, 19.95], [-4.51, 9.01, 23.13], [-2.2, 11.18, 23.1], [-6.77, 6.78, 7.22], [-9.03, 4.52, 7.22], [-9.03, 4.52, 10.36], [-6.77, 6.78, 10.35], [-6.78, 6.78, 13.56], [0.0, 0.0, 13.56], [0.0, 0.0, 16.76], [-6.78, 6.78, 16.76], [-6.77, 6.78, 19.95], [-0.01, 0.02, 19.99], [-8.94, 4.49, 23.2], [-6.82, 6.84, 23.05], [2.26, 6.78, 7.22], [0.0, 4.52, 7.22], [0.0, 4.52, 10.36], [2.26, 6.78, 10.35], [2.26, 6.78, 13.56], [0.0, 4.52, 13.56], [0.0, 4.52, 16.76], [2.26, 6.78, 16.76], [2.27, 6.78, 19.94], [-0.02, 4.49, 19.94], [0.02, 4.59, 23.08], [2.29, 6.74, 22.99], [-2.26, 2.26, 7.22], [0.0, 9.04, 7.22], [0.0, 9.04, 10.36], [-2.26, 2.26, 10.35], [-2.26, 2.26, 13.56], [0.0, 9.03, 13.56], [0.0, 9.03, 16.76], [-2.26, 2.26, 16.76], [-2.26, 2.25, 19.96], [0.05, 9.06, 20.01], [-0.0, 8.92, 23.24], [-2.21, 2.27, 23.7], [-4.41, 8.79, 50.41], [-1.15, 9.87, 50.41], [-0.37, 7.64, 49.3], [-3.69, 6.54, 49.3], [-4.13, 2.08, 49.03], [-0.86, 3.56, 49.05], [-4.87, 4.33, 48.49], [-1.97, 6.91, 47.28], [-5.99, 7.68, 46.87], [-2.73, 9.16, 46.9], [-6.41, 3.99, 46.22], [-3.43, 4.97, 46.22], [-2.5, 2.57, 45.63], [-1.21, 10.54, 45.64], [-3.6, 5.93, 43.74], [-6.84, 4.91, 43.74], [1.43, 2.89, 43.16], [-4.51, 8.36, 43.17], [-1.55, 5.73, 42.49], [-4.86, 4.31, 42.47], [-0.84, 3.5, 41.94], [-6.03, 7.84, 40.94], [-2.01, 7.03, 40.42], [-5.32, 5.6, 40.4], [0.73, 3.93, 39.73], [-2.37, 2.97, 39.72], [-3.27, 5.4, 39.15], [-0.03, 6.43, 39.15], [-4.4, 8.78, 37.22], [-1.16, 9.81, 37.22], [-0.39, 7.32, 36.64], [-3.49, 6.36, 36.65], [-4.2, 2.21, 35.97], [-0.88, 3.63, 35.95], [-4.89, 4.45, 35.43], [-1.97, 6.88, 34.43], [-6.0, 7.69, 33.9], [-2.68, 9.12, 33.88], [-6.47, 4.02, 33.21], [-3.38, 4.98, 33.2], [-2.48, 2.54, 32.63], [-1.2, 10.55, 32.63], [-3.59, 5.94, 30.7], [-6.86, 4.99, 30.78], [1.35, 2.93, 30.09], [-4.62, 8.31, 30.16], [-1.59, 5.69, 29.38], [-4.9, 4.27, 29.56], [-0.93, 3.44, 28.81], [-6.0, 7.73, 27.86], [-1.99, 6.98, 27.31], [-5.26, 5.45, 27.44], [0.79, 4.23, 26.96], [-2.4, 2.9, 26.21], [-3.33, 5.43, 26.05], [-0.02, 6.53, 25.94], [-2.15, 2.01, 50.41], [1.1, 3.1, 50.41], [-7.15, 5.39, 49.3], [3.09, 8.8, 49.3], [-6.38, 8.85, 49.03], [-3.12, 10.34, 49.05], [1.9, 6.59, 48.49], [-8.74, 4.65, 47.28], [0.78, 9.94, 46.87], [-0.47, 2.38, 46.9], [0.36, 6.25, 46.22], [3.35, 7.23, 46.22], [-4.76, 9.35, 45.63], [1.05, 3.76, 45.64], [3.17, 8.19, 43.74], [-0.07, 7.17, 43.74], [-0.83, 9.66, 43.16], [-2.25, 1.59, 43.17], [-3.81, 12.51, 42.49], [1.91, 6.57, 42.47], [-3.1, 10.28, 41.94], [0.75, 10.1, 40.94], [-8.78, 4.77, 40.42], [1.45, 7.86, 40.4], [-1.53, 10.71, 39.73], [-4.63, 9.75, 39.72], [3.51, 7.66, 39.15], [-6.81, 4.17, 39.15], [-2.14, 2.01, 37.22], [1.1, 3.04, 37.22], [-7.17, 5.06, 36.64], [3.29, 8.62, 36.65], [-6.45, 8.98, 35.97], [-3.14, 10.41, 35.95], [1.88, 6.71, 35.43], [-8.75, 4.62, 34.43], [0.78, 9.95, 33.9], [-0.43, 2.34, 33.88], [0.31, 6.28, 33.21], [3.4, 7.24, 33.2], [-4.74, 9.32, 32.63], [1.06, 3.78, 32.63], [3.09, 8.24, 30.74], [-0.09, 7.09, 30.67], [-0.67, 9.63, 30.13], [-2.35, 1.63, 30.09], [-3.83, 12.54, 29.61], [1.92, 6.57, 29.45], [-3.07, 10.3, 29.24], [0.82, 10.07, 27.73], [-8.75, 4.69, 27.47], [1.51, 7.78, 27.33], [-1.58, 10.92, 27.05], [-4.71, 9.92, 27.17], [3.56, 7.64, 26.07], [-6.82, 4.2, 26.1]], "largest_force_eV_per_A": 0.023}, "notes_on_the_results": {"warnings": ["The comparison with measurements had no search of the whole zone, and took every spin–orbit shift from r²SCAN, so it doesn't test how the edges of Cd₂GeAs₄ are found here."]}, "run_times": ["structure search with the learned potential PET-MAD and D3 (172 atoms): 278 s on 16 vCPUs (AMD EPYC).", "r²SCAN+rVV10 potentials and edges of a bulk crystal in our DFT code, 2 runs (2 to 28 atoms): 5 to 20 s each on 16 vCPUs (AMD EPYC).", "HSE06 band edges of a bulk crystal in our DFT code (2 atoms): 8 s on 16 vCPUs (AMD EPYC).", "HSE06 band edges of a bulk crystal in our DFT code (28 atoms): 53 s on 60 vCPUs (AMD EPYC).", "r²SCAN+rVV10 relaxation of a slab in our DFT code, 3 runs (60 to 172 atoms): 33 to 704 s each on 16 vCPUs (AMD EPYC).", "r²SCAN+rVV10 single point of a slab in our DFT code, 3 runs (60 to 172 atoms): 21 to 258 s each on 16 vCPUs (AMD EPYC).", "HSE06 band edges of BaS, at listed points and over the zone, in our DFT code (2 atoms): 6 s on 16 vCPUs (AMD EPYC).", "HSE06 band edges of Cd₂GeAs₄, at listed points and over the zone, in our DFT code (28 atoms): 30 s on 16 vCPUs (AMD EPYC)."]}